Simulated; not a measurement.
{"property": "ideal shear strength", "host": "ZnO", "host_structure": "wurtzite", "load": "shear on (0 0 0 1) along [1 -1 0 0]", "hydrostatic_pressure_GPa": 8, "series": ["The ideal strength of wurtzite ZnO in shear on (0 0 0 1) along [1 -1 0 0], by pressure"], "definition": "The crystal's (0 0 0 1) planes, whose normal is z, are sheared evenly towards [1 -1 0 0], which is x, with its atoms and the other five stresses relaxed. The pressure, which is negative in tension, is applied first and kept. Strains are from that state, and stresses are beyond it. The ideal strength is the first peak of the true stress against the engineering strain, along a path that keeps the cell's periodicity and the symmetry that the load leaves. It is an upper bound for a crystal with no defects, and real ones usually fail far below it.", "method": "r²SCAN, PBEsol and RPBE each relaxed the crystal and followed its own path, in VASP 6.6.1 (a patched build), in a cell of 4 atoms with 3,000 k-points and Gaussian smearing of 0.1 eV. All values are from plane waves to 600 eV and the PAW datasets Zn_GW and O_GW_new. Stresses were corrected for the basis's Pulay stress. An optimiser of ours relaxed whatever the load's symmetry leaves free, until what was left should change the stress by about 1% or 0.02 GPa, though a point, even the peak, can be some 6% high where the crystal is about to give way. The highest point was then nudged, within that symmetry, and relaxed again more tightly. A fall of under 2% or 0.03 GPa isn't counted as a peak. The peak is the highest calculated point, so its strain can be off by half a step, and its stress can be about 2% low. HSE06 is a single point at r²SCAN's peak, on 144 k-points. Its stress is the slope of its energy along that path, with r²SCAN's change to the finer mesh added, so it only estimates its own peak. The runs had no spin. r²SCAN's path was tested near its highest stress, and further back if it was unstable there. The test took the phonons by finite displacements (Phonopy), at the 8 wavevectors of a supercell of 32 atoms with 72 k-points, and long waves in every direction from the elastic constants under that stress. It misses instabilities at other wavevectors, and any that has healed by that strain. Wavevectors are in the conventional cell's reciprocal vectors. Gaps are those on the k-mesh. There is no spin–orbit coupling, zero-point motion or temperature.", "known_errors": "Values of this sort haven't been checked against measurements. In a sample of cases, a finer k-mesh with less smearing moved most peaks by under 1%, but several metals' by up to 7%. Where a curve pauses, the mesh can also decide whether that pause counts as the first peak, and so change the value severalfold. Single points in a second code, our DFT code, on the same structures gave most peak stresses within 2%, and all over 1 GPa within 6%. Where PBEsol's peak was estimated in the same way as HSE06's, as a test, it missed that functional's own by 1% at the median, but by over 10% in a few cases.", "peak_stress_GPa": {"r2SCAN": 6.09, "PBEsol": 5.91, "RPBE": 6.6, "HSE06": 7.24}, "agreement": "The methods span 1.33 GPa, or 21% of their mean size.", "strain_at_the_peak_percent": {"r2SCAN": 31.5, "PBEsol": 31.5, "RPBE": 31.5}, "how_the_path_ends": {"r2SCAN, PBEsol and RPBE": "The stress passes through a smooth peak."}, "earlier_instability": "In r²SCAN no tested phonon or long wave is clearly unstable at a strain of 28.0%, where the stress is 99% of its highest.", "unstrained_crystal": {"space_group": "P6_3mc (186)", "conventional_cell_to_which_the_indices_refer": {"r2SCAN": {"a_ang": 3.189, "c_ang": 5.132, "gamma": 120.0}, "PBEsol": {"a_ang": 3.178, "c_ang": 5.131, "gamma": 120.0}, "RPBE": {"a_ang": 3.255, "c_ang": 5.246, "gamma": 120.0}}, "structure_r2SCAN": {"cell_ang": [[2.762, 1.595, 0.0], [-2.762, 1.595, 0.0], [0.0, 0.0, 5.132]], "atoms_ang": ["Zn -0.921 1.595 -0.008", "Zn 0.921 1.595 2.558", "O -0.921 1.595 1.942", "O 0.921 1.595 4.508"]}}, "path_r2SCAN": {"columns": ["strain_percent", "stress_GPa", "enthalpy_meV_per_atom", "volume_change_percent", "strain_along_z_percent", "the_Zn–O_bond_that_stretches_most_ang", "gap_eV"], "rows": ["0.0 | 0.0 | 0.0 | 0.0 | 0.0 | 1.942 | 1.3", "1.4 | 0.45 | 0.2 | 0.0 | 0.0 | 1.942 | 1.3", "3.5 | 1.12 | 1.4 | -0.1 | 0.1 | 1.944 | 1.29", "7.0 | 2.18 | 5.5 | -0.3 | 0.2 | 1.947 | 1.26", "10.5 | 3.17 | 12.1 | -0.6 | 0.3 | 1.951 | 1.23", "14.0 | 4.01 | 21.1 | -1.0 | 0.5 | 1.957 | 1.21", "17.5 | 4.72 | 32.3 | -1.6 | 0.6 | 1.965 | 1.2", "21.0 | 5.29 | 45.1 | -2.4 | 0.6 | 1.975 | 1.2", "24.5 | 5.75 | 59.3 | -3.3 | 0.6 | 1.986 | 1.2", "28.0 | 6.06 | 74.2 | -4.3 | 0.6 | 1.997 | 1.21", "31.5 | 6.09 | 89.4 | -5.4 | 0.6 | 2.012 | 1.22", "33.2 | 6.0 | 96.8 | -6.0 | 0.7 | 2.02 | 1.23", "35.0 | 5.8 | 103.9 | -6.6 | 0.7 | 2.029 | 1.23"]}, "tests_of_stability_r2SCAN": {"columns": ["strain_percent", "lowest_phonon", "stiffness_of_the_softest_long_wave_GPa"], "rows": ["28.0 | 1.42 THz at q = (0, 0, 0.5) | 3.4"]}, "path_PBEsol_strain_percent_and_stress_GPa": "0.0 0.0; 1.4 0.42; 3.5 1.05; 7.0 2.06; 10.5 2.99; 14.0 3.8; 17.5 4.51; 21.0 5.09; 24.5 5.51; 28.0 5.79; 31.5 5.91; 35.0 5.71", "path_RPBE_strain_percent_and_stress_GPa": "0.0 0.0; 1.4 0.45; 3.5 1.13; 7.0 2.22; 10.5 3.22; 14.0 4.13; 17.5 4.91; 21.0 5.54; 24.5 6.04; 28.0 6.41; 31.5 6.6; 35.0 6.51; 38.5 5.9", "at_the_highest_stress_r2SCAN": {"space_group": "Cm (8)", "stresses_xx_yy_zz_yz_xz_xy_GPa_tension_positive": [0.0, 0.0, 0.0, 0.0, 6.09, 0.0], "bonds_in_the_cell_with_their_lengths_unstrained_and_here_ang": ["1 Zn–O: 1.94 to 2.01", "1 Zn–O: 1.95 to 2.00", "1 Zn–O: 1.94 to 1.97", "2 Zn–O: 1.94 to 1.96", "2 Zn–O: 1.94 to 1.94", "1 Zn–O: 1.95 to 1.93"], "structure": {"cell_ang": [[2.579, 1.604, 0.0], [-2.579, 1.604, 0.0], [1.617, 0.0, 5.164]], "atoms_ang": ["Zn -0.916 1.604 0.073", "Zn 1.513 1.604 2.681", "O -0.295 1.604 1.898", "O 2.533 1.604 4.405"]}}, "gaps_there_on_HSE06's_mesh_eV": {"HSE06": 2.43, "r2SCAN": 1.22}, "run_times": ["r²SCAN relaxation of the crystal, in VASP, 2 runs (4 atoms): 205 to 609 s each on 16 vCPUs (AMD EPYC, Intel Xeon).", "r²SCAN relaxations along the path, in VASP, 3 runs (4 atoms): 1,375 to 1,578 s each on 16 vCPUs (AMD EPYC, Intel Xeon).", "HSE06 single point at the peak, in VASP (4 atoms): 501 s on 32 vCPUs (AMD EPYC).", "r²SCAN single point at the peak, in VASP (4 atoms): 32 s on 16 vCPUs (AMD EPYC).", "r²SCAN phonons and stiffness of the unstrained crystal, in VASP (32 atoms): 4,024 s on 32 vCPUs (AMD EPYC).", "r²SCAN phonons and stiffness of the strained crystal, in VASP (32 atoms): 8,624 s on 32 vCPUs (AMD EPYC).", "PBEsol relaxation of the crystal, in VASP (4 atoms): 72 s on 16 vCPUs (AMD EPYC).", "PBEsol relaxations along the path, in VASP, 2 runs (4 atoms): 376 to 1,259 s each on 16 vCPUs (AMD EPYC).", "RPBE relaxation of the crystal, in VASP (4 atoms): 94 s on 16 vCPUs (AMD EPYC).", "RPBE relaxations along the path, in VASP, 2 runs (4 atoms): 260 to 1,280 s each on 16 vCPUs (AMD EPYC, Intel Xeon)."]}